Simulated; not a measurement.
{"series": "Ordered monolayers: R = dodecyl; bare Co(0001); 3.17 molecules per nm²", "what_changes": "the head", "about": "These values are gathered from the members' own records, and the series may have further members that aren't given here. A pair of members is compared in the methods that have both. The methods disagree on it if two put it in opposite orders, each by more than any stated margin, and it's otherwise too close to tell if one is within that margin. Signs are counted likewise. A percentage is null where the mean size is within the margin. Agreement between methods doesn't show that they're right.", "quantities": [{"quantity": "the energy of the equation, per molecule, in eV", "methods_and_checks": ["Plane-wave PAW DFT in VASP 6.6.1, at 0 K with no vibrations. rev-vdW-DF2 relaxed the structures, and r²SCAN+rVV10, optB88-vdW and BEEF-vdW are single points on those. These calculations missed our marks against measured monolayers, as their changes of work function are off by 69 to 87%, mostly too negative, and their energies are unchecked. A second, harder search of 55 random layers found a packing over 0.1 eV lower for 3 of them, by up to 0.3 eV (16%). It moved their changes of work function, which depend strongly on the packing, by about 0.14 eV (12%) on average, and by up to 1.6 eV."], "members": [{"member": "R–PO(OH)₂ → RPO₃* + H₂", "rev-vdW-DF2": -2.09, "r²SCAN+rVV10": -2.21, "optB88-vdW": -2.59, "BEEF-vdW": -1.48}, {"member": "R–PO(OH)₂ → RPO₃H* + ½ H₂", "rev-vdW-DF2": -2.58, "r²SCAN+rVV10": -2.71, "optB88-vdW": -3.09, "BEEF-vdW": -1.91}, {"member": "R–SO₃H → RSO₃* + ½ H₂", "rev-vdW-DF2": -2.15, "r²SCAN+rVV10": -2.22, "optB88-vdW": -2.65, "BEEF-vdW": -1.79}], "agreement": {"margin": 0.1, "all methods": {"on_each_member's_sign": {"agree": 3, "disagree": 0}, "on_each_pair's_order": {"agree": 2, "disagree": 0, "too_close_to_tell": 1}}, "r²SCAN+rVV10 against rev-vdW-DF2": {"on_each_member's_sign": {"agree": 3, "disagree": 0}, "on_each_pair's_order": {"agree": 2, "disagree": 0, "too_close_to_tell": 1}, "mean_difference": -0.107, "mean_absolute_difference_as_percent_of_the_mean_size": 4.7, "mean_absolute_difference_in_changes_between_members_as_percent_of_their_mean_size": 12.2}, "optB88-vdW against rev-vdW-DF2": {"on_each_member's_sign": {"agree": 3, "disagree": 0}, "on_each_pair's_order": {"agree": 2, "disagree": 0, "too_close_to_tell": 1}, "mean_difference": -0.503, "mean_absolute_difference_as_percent_of_the_mean_size": 22.1, "mean_absolute_difference_in_changes_between_members_as_percent_of_their_mean_size": 2.0}, "BEEF-vdW against rev-vdW-DF2": {"on_each_member's_sign": {"agree": 3, "disagree": 0}, "on_each_pair's_order": {"agree": 2, "disagree": 0, "too_close_to_tell": 1}, "mean_difference": 0.547, "mean_absolute_difference_as_percent_of_the_mean_size": 24.0, "mean_absolute_difference_in_changes_between_members_as_percent_of_their_mean_size": 63.3}}}, {"quantity": "the change of work function, in eV", "methods_and_checks": ["Plane-wave PAW DFT in VASP 6.6.1, at 0 K with no vibrations. rev-vdW-DF2 relaxed the structures, and r²SCAN+rVV10, optB88-vdW and BEEF-vdW are single points on those. These calculations missed our marks against measured monolayers, as their changes of work function are off by 69 to 87%, mostly too negative, and their energies are unchecked. A second, harder search of 55 random layers found a packing over 0.1 eV lower for 3 of them, by up to 0.3 eV (16%). It moved their changes of work function, which depend strongly on the packing, by about 0.14 eV (12%) on average, and by up to 1.6 eV."], "members": [{"member": "R–PO(OH)₂ → RPO₃* + H₂", "rev-vdW-DF2": -1.06, "r²SCAN+rVV10": -1.09, "optB88-vdW": -1.01, "BEEF-vdW": -0.85}, {"member": "R–PO(OH)₂ → RPO₃H* + ½ H₂", "rev-vdW-DF2": -1.09, "r²SCAN+rVV10": -1.15, "optB88-vdW": -1.05, "BEEF-vdW": -0.95}, {"member": "R–SO₃H → RSO₃* + ½ H₂", "rev-vdW-DF2": -0.12, "r²SCAN+rVV10": -0.18, "optB88-vdW": -0.07, "BEEF-vdW": 0.05}], "agreement": {"margin": 0.3, "all methods": {"on_each_member's_sign": {"agree": 2, "disagree": 0, "too_close_to_tell": 1}, "on_each_pair's_order": {"agree": 2, "disagree": 0, "too_close_to_tell": 1}}, "r²SCAN+rVV10 against rev-vdW-DF2": {"on_each_member's_sign": {"agree": 2, "disagree": 0, "too_close_to_tell": 1}, "on_each_pair's_order": {"agree": 2, "disagree": 0, "too_close_to_tell": 1}, "mean_difference": -0.05, "mean_absolute_difference_as_percent_of_the_mean_size": 6.6, "mean_absolute_difference_in_changes_between_members_as_percent_of_their_mean_size": 3.1}, "optB88-vdW against rev-vdW-DF2": {"on_each_member's_sign": {"agree": 2, "disagree": 0, "too_close_to_tell": 1}, "on_each_pair's_order": {"agree": 2, "disagree": 0, "too_close_to_tell": 1}, "mean_difference": 0.0467, "mean_absolute_difference_as_percent_of_the_mean_size": 6.2, "mean_absolute_difference_in_changes_between_members_as_percent_of_their_mean_size": 1.0}, "BEEF-vdW against rev-vdW-DF2": {"on_each_member's_sign": {"agree": 2, "disagree": 0, "too_close_to_tell": 1}, "on_each_pair's_order": {"agree": 2, "disagree": 0, "too_close_to_tell": 1}, "mean_difference": 0.173, "mean_absolute_difference_as_percent_of_the_mean_size": 22.9, "mean_absolute_difference_in_changes_between_members_as_percent_of_their_mean_size": 7.2}}}]}